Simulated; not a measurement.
{"formula": "AcBS3", "space_group": "Pna2_1", "property": "orbital make-up of the electronic states", "method": {"name": "r²SCAN, with Löwdin's projections of the states", "program": "our DFT code", "known_error": "In our tests on 61 crystals, our DFT code and VASP agreed within 0.05 eV on a centre and 1 point on a share nine times in ten, but another choice of orbitals often changes a share by 10 to 60% of itself, and typically moves a centre by 0.1 eV, or by 0.3 for an early metal's d and 0.7 for a metal's p."}, "notes": ["Our DFT code projects the states on free atoms' orbitals, made orthogonal by Löwdin's method, and our own script averages over energy, so counts and shares are approximate.", "A shell's centre is the mean energy of the middle 80% of its filled states, over all its element's atoms, and its marks are the means around their 10% and 90% points. Its count includes its share of the bonds, so a formally empty shell has one too.", "Energies are from the valence-band top, and states are counted down to −12 eV, or −17 for Ac 6d, B 2p and S 3p. A shell may have gaps between its marks, so its centre is a mean and needn't be a level. Weight in a distant band can pull a mark far out, and the centre too.", "The shares of the highest filled and the lowest empty state are means over any states that are degenerate with them. Those within 0.3 eV can differ, since a flatter band nearby can outweigh that state.", "The rest of the states lies in shells that aren't named, such as most elements' outer s, or in no orbital, as between the atoms. Most metals' empty p shells aren't projected on, so their neighbours' counts and shares take in part of that weight.", "The d shell of Ac is wide enough to take in part of the neighbours' states, so its weight in the filled states can be too high.", "The f shell of Ac is empty in the free atom, so its count is mixed in from other states, and its weight in the filled states depends much on the projection.", "r²SCAN puts the empty f levels of Ac too low, so their share of the lowest empty states can be too high.", "The values leave out spin–orbit coupling.", "The remaining notes are on the crystal's structure and ground state.", "The gap in r²SCAN is typically 20 to 30% too narrow, by our tests."], "values": {"filled_shells": {"Ac 6d": {"electrons_per_atom": 1.7, "centre_eV": null, "lower_mark_eV": null, "upper_mark_eV": -0.7}, "Ac 5f": {"electrons_per_atom": 0.4, "centre_eV": -2.58, "lower_mark_eV": -9.9, "upper_mark_eV": -0.4}, "B 2p": {"electrons_per_atom": 2.3, "centre_eV": null, "lower_mark_eV": null, "upper_mark_eV": -2.1}, "S 3p": {"electrons_per_atom": 4.5, "centre_eV": -2.01, "lower_mark_eV": -4.9, "upper_mark_eV": -0.4}}, "shares_within_0.3_eV_of_the_valence_band_top_percent": {"S 3p": 90, "Ac 6d": 4, "Ac 5f": 3, "B 2p": 1, "the rest": 2}, "shares_within_0.3_eV_of_the_conduction_band_bottom_percent": {"B 2p": 42, "Ac 6d": 24, "S 3p": 16, "Ac 5f": 6, "the rest": 12}, "shares_of_the_highest_filled_state_percent": {"S 3p": 90, "Ac 6d": 4, "Ac 5f": 3, "B 2p": 1, "the rest": 2}, "shares_of_the_lowest_empty_state_percent": {"B 2p": 42, "Ac 6d": 26, "S 3p": 14, "Ac 5f": 6, "the rest": 12}}, "structure": {"cell": {"a": 7.966, "b": 6.203, "c": 9.286}, "sites": [["Ac", "4a", 0.1115, 0.0692, 0], ["B", "4a", 0.149, 0.5878, 0.1726], ["S", "4a", 0.0103, 0.5812, 0.0186], ["S", "4a", 0.1718, 0.8249, 0.2876], ["S", "4a", 0.2064, 0.864, 0.7056]], "relaxed_in": "r²SCAN", "starting_structure": "a guess, made by putting other elements into another crystal's structure, and relaxing or resizing it with learned potentials"}, "ground_state": {"method": "r²SCAN", "program": "our DFT code", "energy_above_hull_meV_per_atom": 0, "magnetic_order": "none"}, "notes_on_the_results": {"notes": ["Part of Ac 6d lies far down, among the s bands, which pull its lower mark down to −12.5 eV, and can pull its centre too, which comes out at −3.66 eV, so neither is given as a value.", "Part of B 2p lies far down, among the s bands, which pull its lower mark down to −12.3 eV, and can pull its centre too, which comes out at −5.99 eV, so neither is given as a value."]}, "run_times": {"this_property": ["Our DFT code, r²SCAN single point with density of states (20 atoms, 48 k-points, 378-point k-mesh for the density of states): 85 s on 16 vCPUs (Intel Xeon)."]}}